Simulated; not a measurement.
{"formula": "KBaBiPoO6", "space_group": "P2_1/m", "property": "Bader charges", "method": {"name": "r²SCAN, with Bader's analysis of the density", "program": "our DFT code", "known_error": "In our tests on over 100 crystals, our DFT code's and VASP's mean charges of an element differed by 0.01 e in the median, and by about 0.3 e at most, in perchlorates, where our DFT code's match a calculation with all the electrons."}, "notes": ["A Bader charge is not an oxidation state: in a salt it's usually smaller, and in an alloy it also counts how the atoms share the space.", "Our own script averages the atoms' charges, and gives any maximum of the density on a bond between two like atoms of a non-metal or metalloid to those atoms.", "Electrons between the atoms, as in an electride, count as an atom's unless the density has a maximum there.", "The values leave out spin–orbit coupling.", "The remaining notes are on the crystal's structure and ground state.", "Nearly all the compounds of Po from which the hull is built are copies of like elements' compounds, so a missing competing phase is likelier than usual."], "caution": "The crystal's structure or ground state is in some doubt; see the notes after the results.", "structure": {"cell": {"a": 6.116, "b": 6.099, "c": 8.642, "beta": 89.98}, "sites": [["K", "2e", 0.2438, 0.25, 0.4996], ["Ba", "2e", 0.2455, 0.25, 0.0002], ["Bi", "2e", 0.7481, 0.25, 0.2587], ["Po", "2e", 0.7485, 0.25, 0.7525], ["O", "2e", 0.7142, 0.25, 0.5168], ["O", "2e", 0.7824, 0.25, 0.9952], ["O", "4f", 0.0119, 0.5094, 0.2507], ["O", "4f", 0.4901, 0.5103, 0.2169]], "relaxed_in": "r²SCAN", "starting_structure": "a guess, made by putting other elements into another crystal's structure, with its cell estimated from like compounds, by learned potentials and a fit to DFT's volumes"}, "values": {"mean_charges_e": {"K": 0.86, "Ba": 1.61, "Bi": 2.13, "Po": 2.86, "O": -1.24}, "mean_basin_volumes_Å3": {"K": 19.2, "Ba": 23.0, "Bi": 15.9, "Po": 12.3, "O": 15.1}}, "ground_state": {"method": "r²SCAN", "program": "our DFT code", "energy_above_hull_meV_per_atom": 6, "magnetic_order": "none"}, "notes_on_the_results": {"notes": ["The remaining notes are on the crystal's structure and ground state.", "The crystal lies 6 meV per atom above another structure of this formula, one built by analogy with a form of KBaCeBiO₆, in space group P4_2/mmc.", "The ground state's bands, in r²SCAN, touch or overlap only slightly, and that functional can close a real gap."]}, "run_times": {"this_property": ["Our DFT code, r²SCAN single point with Bader charges (20 atoms, 280 k-points): 38 s on 16 vCPUs (Intel Xeon)."]}}